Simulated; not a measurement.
{"material": "Pmn2₁ Te₂SO₇(010) on F-43m YNiSb(100)", "family": "junctions of semiconductors and insulators", "design": {"substrate": "YNiSb", "film": "Te2SO7", "fit": 1}, "method": "One abrupt interface between two stoichiometric slabs in vacuum, at 0 K, with the film strained to the substrate. Indices are on the axes of each space group's standard setting. Each crystal was relaxed beforehand in r²SCAN+rVV10 in VASP. The learned potential PET-MAD ranked its faces and endings, and with D3 chose the arrangement, and but for magnetic metals and some other magnets set the film's thinning and inner displacements and each slab's far face, which DFT holds as they are. r²SCAN+rVV10 in our DFT code (PAW, 480 eV, dipole correction) relaxed up to 6 Å on each side of the interface, and the same atoms of each slab alone, for up to three pairs of endings. The values are those of the pair with the highest work of separation less the cost of its two cuts, which is the potential's less what the bare slabs gain in DFT. Band edges are those of the unstrained bulk crystals in HSE06, plus any spin–orbit shift from r²SCAN in VASP, lined up by the atoms' potentials in each slab's middle, and followed to the interface along any field there.", "check_against_measurements": {"summary": "The valence offsets were compared with published measurements on 103 pairs, whatever face was measured, and the conduction offsets on 40, many of them derived from measured gaps. They were 0.91 and 0.93 eV off (root mean square). Half of the valence offsets were within 0.38 eV, but 19 missed by over 1 eV, and the worst by 3.9 eV. Sorted afterwards, those with a face that is said to be made neutral by a partly filled plane, or with a warning of a field, did no better than predicting no change, and those with a gap of over 6 eV were about 1.2 eV off. The work and the dipole are unchecked. About a fifth of the library was added after this comparison: most of its magnets, ordered alloys and semimetals, every crystal of over 24 atoms, and those with Pr, Nd or a noble gas.", "properties": {"valence offset": {"bar": "missed, with a mean error in a change of 0.92 eV, against a bar of 0.35 and 1.76 for predicting no change", "least_change_taken_as_resolved": "0.95 eV"}, "conduction offset": {"bar": "missed, with a mean error in a change of 0.70 eV, against a bar of 0.35 and 1.42 for predicting no change", "least_change_taken_as_resolved": "0.95 eV"}}}, "known_limit": "Our DFT code often warns that a k-mesh, which is shifted off Γ, lacks the crystal's symmetry. For 107 bulk crystals with that warning, the HSE06 gaps were within 0.1 eV of VASP's. Its effect on the slabs is untested.", "warnings": ["Nothing tests how far the two crystals would react in time, or whether this interface could be grown. Other faces, endings or oxygen contents can give very different values."], "caution": "Some of these results are doubtful; see the notes after them.", "substrate": {"formula": "YNiSb", "space_group": "F-43m", "lattice_lengths_A": [6.312, 6.312, 6.312], "face": "(100)", "cells_in_the_ending": 2, "outer_planes_before_relaxing": "Ni, Y₂Sb₂ at 1.6 Å", "on_the_relaxed_bare_face": "each element's outermost atom lies at a depth of 0.0 Å for Ni, 1.1 Å for Sb and 1.1 Å for Y", "hse06_gap_eV": 0.4, "r2scan_rvv10_gap_without_spin_orbit_coupling_eV": 0.4, "spin_orbit_coupling_included": true, "bare_ionisation_energy_eV": 3.82, "bare_electron_affinity_eV": 3.42}, "film": {"formula": "Te2SO7", "space_group": "Pmn2_1", "lattice_lengths_A": [8.824, 6.931, 4.598], "face": "(010)", "cells_in_the_ending": 1, "outer_planes_before_relaxing": "O, SO₂ at 1.5 Å, O at 2.4 Å", "on_the_relaxed_bare_face": "each element's outermost atom lies at a depth of 0.0 Å for O, 1.3 Å for S and 3.3 Å for Te", "note": "The lattice lengths are the unstrained crystal's, and the bare levels the strained film's.", "hse06_gap_eV": 4.83, "r2scan_rvv10_gap_without_spin_orbit_coupling_eV": 4.11, "spin_orbit_coupling_included": true, "bare_ionisation_energy_eV": 9.13, "bare_electron_affinity_eV": 4.3}, "fit": "2 cells of Te₂SO₇(010) on 4 of YNiSb(100), with [100] along [01-1], in 79.7 Å² and 204 atoms; the film is strained by +1.2% and −2.9% in the plane and +0.2% along its normal", "values": {"valence_offset_eV": -4.23, "conduction_offset_eV": 0.19, "work_of_separation_J_per_m2": 0.53, "shortest_distance_across_A": 2.3, "interface_dipole_eV": 1.07, "alignment": "straddling (type I), with the lower conduction edge in YNiSb and the higher valence edge in YNiSb"}, "standard_errors": {}, "definitions": {"valence_offset_eV": "The film's valence edge less the substrate's.", "conduction_offset_eV": "The film's conduction edge less the substrate's.", "work_of_separation_J_per_m2": "The energy to part the interface into two relaxed slabs, with the film still strained.", "shortest_distance_across_A": "The shortest distance between an atom of the substrate and one of the film.", "interface_dipole_eV": "How far joining raises the film's levels against the substrate's, from where a common vacuum level puts them."}, "search": ["the learned potential PET-MAD, with D3's dispersion, relaxed 32 placings, and has a work of separation of 0.88 J/m² for this one", "YNiSb(100) is made neutral by a partly filled outer plane, and ends, before relaxing and in 2 cells of its face, in Ni, Y₂Sb₂ at 1.6 Å", "Te₂SO₇ ends, before relaxing and in one cell of its face, in O, SO₂ at 1.5 Å, O at 2.4 Å"], "other_endings": [], "bonding": "shortest distance across 2.30 Å (O–Y, the film's atom first); contacts within 1.17 times their covalent radii and 0.7 Å of both atoms' shortest: O–Y 2.5 per nm² at 2.30–2.32 Å", "structure": {"cell_A": [[0.0, 8.927, 0.0], [-8.927, 0.0, 0.0], [0.0, 0.0, 60.48]], "symbols": "Ni Y Sb Y Sb Ni Ni Y Sb Y Sb Ni Ni Y Sb Y Sb Ni Ni Y Sb Y Sb Ni Ni Y Sb Y Sb Ni Ni Y Sb Y Sb Ni Ni Y Sb Y Sb Ni Ni Y Sb Y Sb Ni Ni Y Sb Y Sb Ni Ni Y Sb Y Sb Ni Ni Y Sb Y Sb Ni Ni Y Sb Y Sb Ni Ni Y Sb Y Sb Ni Ni Y Sb Y Sb Ni O S O O O Te Te O O O O O O Te Te O O O O S S O O O O Te Te O O O O O O Te Te O O O O S S O O O O Te Te O O O O O O Te Te O O O S O O S O O O Te Te O O O O O O Te Te O O O O S S O O O O Te Te O O O O O O Te Te O O O O S S O O O O Te Te O O O O O O Te Te O O O S O", "substrate_atoms": 84, "positions_from_the_learned_potential_A": [[-2.23, 4.47, 7.43], [-0.09, 0.0, 8.62], [-2.23, 2.24, 8.57], [-8.84, 4.47, 8.62], [-6.7, 2.22, 8.57], [-8.93, 6.7, 10.19], [-0.0, 2.23, 10.19], [-2.23, 6.69, 11.75], [-8.92, 4.46, 11.75], [-2.23, 2.24, 11.75], [-0.01, 0.0, 11.75], [-2.23, 4.46, 13.32], [-6.69, 4.46, 13.32], [-0.0, 0.0, 14.89], [-2.23, 2.23, 14.89], [0.0, 4.46, 14.89], [-2.23, 6.69, 14.89], [-0.0, 6.69, 16.47], [-0.0, 2.23, 16.47], [-6.69, 2.23, 18.05], [0.0, 4.46, 18.05], [-2.23, 2.23, 18.05], [0.0, 0.0, 18.05], [-2.23, 4.46, 19.63], [-6.69, 4.46, 19.63], [-0.0, 0.0, 21.21], [-2.23, 2.23, 21.21], [0.0, 4.46, 21.21], [-2.23, 6.69, 21.21], [0.0, 6.69, 22.78], [0.0, 2.23, 22.78], [-6.7, 2.24, 24.35], [-0.0, 4.47, 24.39], [-6.69, 6.69, 24.34], [-0.0, 8.92, 24.35], [-2.23, 4.46, 25.95], [-6.69, 4.46, 25.95], [-0.0, 8.81, 27.5], [-2.19, 2.21, 27.48], [-0.0, 4.63, 27.64], [-6.74, 2.2, 27.5], [-0.0, 2.17, 28.72], [-6.69, 0.0, 7.43], [-4.55, 4.47, 8.62], [-6.7, 6.71, 8.57], [-4.38, 0.0, 8.62], [-2.23, 6.69, 8.57], [-4.46, 2.23, 10.19], [-4.46, 6.7, 10.19], [-6.69, 2.22, 11.75], [-4.46, 8.93, 11.75], [-6.7, 6.7, 11.75], [-4.47, 4.46, 11.75], [-6.69, 0.0, 13.32], [-2.23, 0.0, 13.32], [-4.46, 4.46, 14.89], [-6.69, 6.69, 14.89], [-4.46, 0.0, 14.89], [-6.69, 2.23, 14.89], [-4.46, 2.23, 16.47], [-4.46, 6.69, 16.47], [-2.23, 6.69, 18.05], [-4.46, 0.0, 18.05], [-6.69, 6.69, 18.05], [-4.46, 4.46, 18.05], [-6.69, 0.0, 19.63], [-2.23, 0.0, 19.63], [-4.46, 4.46, 21.21], [-6.69, 6.69, 21.21], [-4.46, 0.0, 21.21], [-6.69, 2.23, 21.21], [-4.46, 2.23, 22.78], [-4.46, 6.69, 22.78], [-2.24, 6.69, 24.34], [-4.47, 0.01, 24.35], [-2.23, 2.24, 24.34], [-4.46, 4.45, 24.38], [-6.69, 8.92, 25.89], [-2.23, 8.92, 25.89], [-4.47, 4.28, 27.62], [-6.64, 6.71, 27.47], [-4.46, 0.08, 27.51], [-2.29, 6.71, 27.48], [-4.46, 6.67, 28.75], [-6.72, 0.18, 53.05], [-2.83, 0.17, 51.75], [-3.69, 1.4, 51.52], [-3.68, 7.87, 51.52], [-6.29, 0.18, 50.63], [-4.8, 1.91, 49.72], [-4.8, 7.35, 49.72], [-3.1, 2.59, 49.12], [-3.11, 6.66, 49.13], [-4.29, 0.17, 49.04], [-6.54, 4.63, 47.77], [-5.32, 2.24, 47.77], [-5.33, 7.03, 47.77], [-2.57, 2.85, 47.18], [-2.57, 6.41, 47.19], [-6.83, 0.21, 46.18], [-4.08, 4.64, 46.06], [-5.95, 3.4, 45.24], [-5.99, 5.85, 45.26], [-5.14, 4.64, 45.05], [-2.9, 0.18, 44.82], [-3.74, 1.39, 44.61], [-3.7, 7.87, 44.63], [-6.29, 0.2, 43.8], [-4.62, 4.67, 43.69], [-4.82, 1.96, 42.73], [-4.79, 7.33, 42.68], [-3.08, 2.57, 42.16], [-3.04, 6.83, 42.11], [-4.35, 0.21, 42.11], [-6.58, 4.67, 40.81], [-5.26, 2.36, 40.81], [-5.32, 7.05, 40.77], [-2.56, 2.86, 40.25], [-2.59, 6.43, 40.2], [-6.83, 0.21, 39.23], [-4.08, 4.64, 39.12], [-5.95, 3.4, 38.3], [-5.99, 5.85, 38.31], [-5.14, 4.64, 38.1], [-2.9, 0.18, 37.87], [-3.74, 1.39, 37.67], [-3.7, 7.87, 37.68], [-6.29, 0.2, 36.86], [-4.64, 4.67, 36.72], [-4.81, 1.95, 35.84], [-4.82, 7.33, 35.84], [-3.1, 2.57, 35.21], [-3.11, 6.69, 35.21], [-4.29, 0.17, 35.21], [-6.49, 4.64, 33.85], [-5.34, 2.2, 33.82], [-5.36, 7.08, 33.84], [-2.59, 2.85, 33.31], [-2.58, 6.41, 33.32], [-4.09, 4.66, 32.23], [-5.93, 3.46, 31.24], [-5.96, 5.92, 31.33], [-5.13, 4.69, 31.18], [-4.47, 4.79, 29.84], [-2.25, 0.18, 53.05], [-7.29, 0.17, 51.75], [-8.15, 1.4, 51.52], [-8.14, 7.87, 51.52], [-1.83, 0.18, 50.63], [-0.33, 1.91, 49.72], [-0.33, 7.35, 49.72], [-7.56, 2.59, 49.12], [-7.57, 6.66, 49.13], [-8.76, 0.17, 49.04], [-2.07, 4.63, 47.77], [-0.86, 2.24, 47.77], [-0.86, 7.03, 47.77], [-7.03, 2.85, 47.18], [-7.04, 6.41, 47.19], [-2.37, 0.21, 46.18], [-8.54, 4.64, 46.06], [-1.48, 3.4, 45.24], [-1.53, 5.85, 45.26], [-0.68, 4.64, 45.05], [-7.36, 0.18, 44.82], [-8.21, 1.39, 44.61], [-8.16, 7.87, 44.63], [-1.83, 0.2, 43.8], [-0.15, 4.67, 43.69], [-0.36, 1.96, 42.73], [-0.33, 7.33, 42.68], [-7.54, 2.57, 42.16], [-7.51, 6.83, 42.11], [-8.81, 0.21, 42.11], [-2.11, 4.67, 40.81], [-0.8, 2.36, 40.81], [-0.85, 7.05, 40.77], [-7.02, 2.86, 40.25], [-7.05, 6.43, 40.2], [-2.37, 0.21, 39.23], [-8.54, 4.64, 39.12], [-1.48, 3.4, 38.3], [-1.53, 5.85, 38.31], [-0.68, 4.64, 38.1], [-7.36, 0.18, 37.87], [-8.21, 1.39, 37.67], [-8.16, 7.87, 37.68], [-1.83, 0.2, 36.86], [-0.18, 4.67, 36.72], [-0.36, 1.94, 35.84], [-0.35, 7.32, 35.85], [-7.57, 2.57, 35.19], [-7.57, 6.68, 35.23], [-8.76, 0.16, 35.21], [-2.04, 4.63, 33.86], [-0.89, 2.18, 33.82], [-0.88, 7.06, 33.85], [-7.04, 2.86, 33.31], [-7.06, 6.41, 33.32], [-8.55, 4.62, 32.26], [-1.48, 3.38, 31.33], [-1.47, 5.83, 31.29], [-0.65, 4.61, 31.2], [-8.91, 4.55, 29.88]], "relaxed_positions_A": [[-2.23, 4.47, 7.43], [-0.09, 0.0, 8.62], [-2.23, 2.24, 8.57], [-8.84, 4.47, 8.62], [-6.7, 2.22, 8.57], [-8.93, 6.7, 10.19], [-0.0, 2.23, 10.19], [-2.23, 6.69, 11.75], [-8.92, 4.46, 11.75], [-2.23, 2.24, 11.75], [-0.01, 0.0, 11.75], [-2.23, 4.46, 13.32], [-6.69, 4.46, 13.32], [0.0, 0.0, 14.89], [-2.23, 2.23, 14.89], [0.0, 4.46, 14.89], [-2.23, 6.69, 14.89], [0.0, 6.69, 16.47], [0.0, 2.23, 16.47], [-6.69, 2.23, 18.05], [0.0, 4.46, 18.05], [-2.23, 2.23, 18.05], [0.0, 0.0, 18.05], [-2.23, 4.46, 19.63], [-6.69, 4.46, 19.63], [0.0, 0.0, 21.21], [-2.23, 2.23, 21.21], [0.0, 4.46, 21.21], [-2.23, 6.69, 21.21], [0.0, 6.69, 22.78], [0.0, 2.23, 22.78], [-6.71, 2.24, 24.36], [-0.0, 4.48, 24.38], [-6.69, 6.69, 24.35], [-0.0, 8.92, 24.35], [-2.24, 4.47, 25.94], [-6.7, 4.47, 25.94], [-0.01, 8.83, 27.49], [-2.19, 2.21, 27.5], [-0.01, 4.63, 27.59], [-6.76, 2.21, 27.51], [-0.01, 2.22, 28.71], [-6.69, 0.0, 7.43], [-4.55, 4.47, 8.62], [-6.7, 6.71, 8.57], [-4.38, 0.0, 8.62], [-2.23, 6.69, 8.57], [-4.46, 2.23, 10.19], [-4.46, 6.7, 10.19], [-6.69, 2.22, 11.75], [-4.46, 8.93, 11.75], [-6.7, 6.7, 11.75], [-4.47, 4.46, 11.75], [-6.69, 0.0, 13.32], [-2.23, 0.0, 13.32], [-4.46, 4.46, 14.89], [-6.69, 6.69, 14.89], [-4.46, 0.0, 14.89], [-6.69, 2.23, 14.89], [-4.46, 2.23, 16.47], [-4.46, 6.69, 16.47], [-2.23, 6.69, 18.05], [-4.46, 0.0, 18.05], [-6.69, 6.69, 18.05], [-4.46, 4.46, 18.05], [-6.69, 0.0, 19.63], [-2.23, 0.0, 19.63], [-4.46, 4.46, 21.21], [-6.69, 6.69, 21.21], [-4.46, 0.0, 21.21], [-6.69, 2.23, 21.21], [-4.46, 2.23, 22.78], [-4.46, 6.69, 22.78], [-2.24, 6.69, 24.36], [-4.47, 0.02, 24.35], [-2.23, 2.24, 24.36], [-4.47, 4.46, 24.38], [-6.7, 8.93, 25.9], [-2.24, 8.93, 25.9], [-4.48, 4.31, 27.58], [-6.65, 6.74, 27.49], [-4.47, 0.11, 27.5], [-2.3, 6.73, 27.5], [-4.48, 6.7, 28.72], [-6.7, 0.15, 53.12], [-2.81, 0.15, 51.83], [-3.67, 1.37, 51.59], [-3.67, 7.85, 51.6], [-6.28, 0.15, 50.7], [-4.78, 1.89, 49.79], [-4.78, 7.33, 49.79], [-3.08, 2.56, 49.19], [-3.09, 6.64, 49.2], [-4.28, 0.14, 49.12], [-6.52, 4.61, 47.85], [-5.31, 2.22, 47.84], [-5.31, 7.0, 47.85], [-2.55, 2.82, 47.26], [-2.56, 6.39, 47.26], [-6.82, 0.18, 46.25], [-4.06, 4.62, 46.14], [-5.93, 3.38, 45.31], [-5.97, 5.83, 45.33], [-5.13, 4.62, 45.12], [-2.88, 0.15, 44.89], [-3.73, 1.37, 44.69], [-3.68, 7.84, 44.7], [-6.27, 0.17, 43.88], [-4.6, 4.64, 43.76], [-4.8, 1.93, 42.8], [-4.78, 7.3, 42.75], [-3.06, 2.55, 42.23], [-3.03, 6.81, 42.19], [-4.33, 0.18, 42.18], [-6.56, 4.65, 40.89], [-5.25, 2.34, 40.88], [-5.3, 7.03, 40.84], [-2.54, 2.84, 40.32], [-2.57, 6.4, 40.27], [-6.82, 0.18, 39.31], [-4.06, 4.62, 39.19], [-5.93, 3.38, 38.37], [-5.97, 5.83, 38.38], [-5.13, 4.62, 38.17], [-2.88, 0.15, 37.95], [-3.73, 1.37, 37.74], [-3.68, 7.84, 37.76], [-6.27, 0.17, 36.93], [-4.61, 4.64, 36.81], [-4.78, 1.93, 35.82], [-4.78, 7.3, 35.81], [-3.04, 2.48, 35.25], [-3.05, 6.76, 35.23], [-4.33, 0.16, 35.21], [-6.54, 4.62, 33.93], [-5.27, 2.24, 33.87], [-5.28, 7.0, 33.87], [-2.55, 2.81, 33.32], [-2.54, 6.39, 33.31], [-4.05, 4.62, 32.24], [-5.93, 3.4, 31.37], [-5.94, 5.86, 31.4], [-5.11, 4.63, 31.21], [-4.54, 4.68, 29.87], [-2.24, 0.15, 53.12], [-7.28, 0.15, 51.83], [-8.14, 1.37, 51.59], [-8.13, 7.85, 51.6], [-1.81, 0.15, 50.7], [-0.32, 1.89, 49.79], [-0.32, 7.33, 49.79], [-7.55, 2.56, 49.19], [-7.55, 6.64, 49.2], [-8.74, 0.14, 49.12], [-2.06, 4.61, 47.85], [-0.85, 2.22, 47.84], [-0.85, 7.0, 47.85], [-7.02, 2.82, 47.26], [-7.02, 6.39, 47.26], [-2.35, 0.18, 46.25], [-8.52, 4.62, 46.14], [-1.47, 3.38, 45.31], [-1.51, 5.83, 45.33], [-0.66, 4.62, 45.12], [-7.35, 0.15, 44.89], [-8.19, 1.37, 44.69], [-8.15, 7.84, 44.7], [-1.81, 0.17, 43.88], [-0.14, 4.64, 43.76], [-0.34, 1.93, 42.8], [-0.31, 7.3, 42.75], [-7.53, 2.55, 42.23], [-7.49, 6.81, 42.19], [-8.79, 0.18, 42.18], [-2.1, 4.65, 40.89], [-0.79, 2.34, 40.88], [-0.84, 7.03, 40.84], [-7.0, 2.84, 40.32], [-7.04, 6.4, 40.27], [-2.35, 0.18, 39.31], [-8.52, 4.62, 39.19], [-1.47, 3.38, 38.37], [-1.51, 5.83, 38.38], [-0.66, 4.62, 38.17], [-7.35, 0.15, 37.95], [-8.19, 1.37, 37.74], [-8.15, 7.84, 37.76], [-1.81, 0.17, 36.93], [-0.15, 4.64, 36.81], [-0.32, 1.93, 35.82], [-0.32, 7.3, 35.81], [-7.51, 2.48, 35.23], [-7.51, 6.75, 35.24], [-8.8, 0.15, 35.21], [-2.08, 4.61, 33.93], [-0.81, 2.23, 33.88], [-0.81, 6.99, 33.87], [-7.01, 2.82, 33.32], [-7.02, 6.4, 33.32], [-8.52, 4.59, 32.25], [-1.48, 3.36, 31.41], [-1.47, 5.81, 31.38], [-0.65, 4.58, 31.22], [-8.99, 4.53, 29.88]], "largest_force_eV_per_A": 0.059}, "notes_on_the_results": {"warnings": ["YNiSb's bare levels, and so the dipole, are those of its partly filled plane, and may be far from a real surface's. So may the line-up, where the crystals hardly bond.", "The joined cell has next to no gap in r²SCAN, so the offsets depend on how the states there are filled."]}, "run_times": ["structure search with the learned potential PET-MAD and D3 (204 atoms): 852 s on 16 vCPUs (AMD EPYC).", "r²SCAN+rVV10 potentials and edges of a bulk crystal in our DFT code, 2 runs (3 to 20 atoms): 7 to 8 s each on 16 vCPUs (AMD EPYC, Intel Xeon).", "HSE06 band edges of a bulk crystal in our DFT code, 2 runs (3 to 20 atoms): 7 to 12 s each on 16 vCPUs (AMD EPYC, Intel Xeon).", "r²SCAN+rVV10 relaxation of a slab in our DFT code, 3 runs (84 to 204 atoms): 62 to 1,874 s each on 16 vCPUs (AMD EPYC, Intel Xeon).", "r²SCAN+rVV10 single point of a slab in our DFT code (204 atoms): 634 s on 60 vCPUs (Intel Xeon).", "r²SCAN+rVV10 single point of a slab in our DFT code, 2 runs (84 to 120 atoms): 150 to 207 s each on 16 vCPUs (Intel Xeon)."]}